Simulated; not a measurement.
{"material": "Pnnm RuAs₂(010) on Pmc2₁ AlInN₂(100) [wurtzite (11-20)]", "family": "junctions of semiconductors and insulators", "design": {"substrate": "AlInN2", "film": "RuAs2", "fit": 1}, "method": "One abrupt interface between two stoichiometric slabs in vacuum, at 0 K, with the film strained to the substrate. Indices are on the axes of each space group's standard setting. Each crystal was relaxed beforehand in r²SCAN+rVV10 in VASP. The learned potential PET-MAD ranked its faces and endings, and with D3 chose the arrangement, and but for magnetic metals and some other magnets set the film's thinning and inner displacements and each slab's far face, which DFT holds as they are. r²SCAN+rVV10 in our DFT code (PAW, 480 eV, dipole correction) relaxed up to 6 Å on each side of the interface, and the same atoms of each slab alone, for up to three pairs of endings. The values are those of the pair with the highest work of separation less the cost of its two cuts, which is the potential's less what the bare slabs gain in DFT. Band edges are those of the unstrained bulk crystals in HSE06, plus any spin–orbit shift from r²SCAN in VASP, lined up by the atoms' potentials in each slab's middle, and followed to the interface along any field there.", "check_against_measurements": {"summary": "The valence offsets were compared with published measurements on 103 pairs, whatever face was measured, and the conduction offsets on 40, many of them derived from measured gaps. They were 0.91 and 0.93 eV off (root mean square). Half of the valence offsets were within 0.38 eV, but 19 missed by over 1 eV, and the worst by 3.9 eV. Sorted afterwards, those with a face that is said to be made neutral by a partly filled plane, or with a warning of a field, did no better than predicting no change, and those with a gap of over 6 eV were about 1.2 eV off. The work and the dipole are unchecked. About a fifth of the library was added after this comparison: most of its magnets, ordered alloys and semimetals, every crystal of over 24 atoms, and those with Pr, Nd or a noble gas.", "properties": {"valence offset": {"bar": "missed, with a mean error in a change of 0.92 eV, against a bar of 0.35 and 1.76 for predicting no change", "least_change_taken_as_resolved": "0.95 eV"}, "conduction offset": {"bar": "missed, with a mean error in a change of 0.70 eV, against a bar of 0.35 and 1.42 for predicting no change", "least_change_taken_as_resolved": "0.95 eV"}}}, "warnings": ["Under this face, AlInN₂'s ordered cell has planes with unlike shares of In and Al, where a random alloy's are alike. So its bare levels and the values belong to this ordering and ending, and needn't be the alloy's.", "AlInN₂ is a small ordered cell, which stands for a crystal whose mixed atoms are usually disordered. Its gap and band edges may differ from a random one's by a few tenths of an eV.", "Nothing tests how far the two crystals would react in time, or whether this interface could be grown. Other faces, endings or oxygen contents can give very different values."], "substrate": {"formula": "AlInN2", "space_group": "Pmc2_1", "lattice_lengths_A": [3.288, 5.762, 5.368], "face": "(100)", "cells_in_the_ending": 1, "outer_planes_before_relaxing": "Al₂N₂, In₂N₂ at 1.6 Å", "on_the_relaxed_bare_face": "each element's outermost atom lies at a depth of 0.0 Å for N, 0.3 Å for Al and 1.6 Å for In", "hse06_gap_eV": 2.51, "r2scan_rvv10_gap_without_spin_orbit_coupling_eV": 1.75, "spin_orbit_coupling_included": true, "bare_ionisation_energy_eV": 6.79, "bare_electron_affinity_eV": 4.28}, "film": {"formula": "RuAs2", "space_group": "Pnnm", "lattice_lengths_A": [5.427, 6.193, 2.992], "face": "(010)", "cells_in_the_ending": 1, "outer_planes_before_relaxing": "As, Ru at 0.8 Å, As at 1.7 Å", "on_the_relaxed_bare_face": "each element's outermost atom lies at a depth of 0.0 Å for As and 1.0 Å for Ru", "note": "The lattice lengths are the unstrained crystal's, and the bare levels the strained film's.", "hse06_gap_eV": 1.0, "r2scan_rvv10_gap_without_spin_orbit_coupling_eV": 0.62, "spin_orbit_coupling_included": true, "bare_ionisation_energy_eV": 5.87, "bare_electron_affinity_eV": 4.87}, "fit": "2 cells of RuAs₂(010) on 1 of AlInN₂(100), with [100] along [001], in 30.9 Å² and 96 atoms; the film is strained by −1.1% and −3.7% in the plane and +0.8% along its normal", "values": {"valence_offset_eV": 1.15, "conduction_offset_eV": -0.37, "work_of_separation_J_per_m2": 1.52, "shortest_distance_across_A": 1.87, "interface_dipole_eV": 0.22, "alignment": "straddling (type I), with the lower conduction edge in RuAs₂ and the higher valence edge in RuAs₂"}, "standard_errors": {}, "definitions": {"valence_offset_eV": "The film's valence edge less the substrate's.", "conduction_offset_eV": "The film's conduction edge less the substrate's.", "work_of_separation_J_per_m2": "The energy to part the interface into two relaxed slabs, with the film still strained.", "shortest_distance_across_A": "The shortest distance between an atom of the substrate and one of the film.", "interface_dipole_eV": "How far joining raises the film's levels against the substrate's, from where a common vacuum level puts them."}, "search": ["the learned potential PET-MAD, with D3's dispersion, relaxed 32 placings of 2 pairs of endings, and has a work of separation of 1.68 J/m² for this one", "AlInN₂ ends, before relaxing and in one cell of its face, in Al₂N₂, In₂N₂ at 1.6 Å", "RuAs₂ ends, before relaxing and in one cell of its face, in As, Ru at 0.8 Å, As at 1.7 Å", "AlInN₂'s indices are on its ordered cell's axes, and its (100) is the (11-20) face of its parent wurtzite"], "other_endings": ["in the same DFT with AlInN₂ ending in In₂N₂, Al₂N₂ at 1.6 Å, which ranks 0.08 J/m² behind: valence offset +0.67 eV, conduction offset −0.84 eV, dipole +0.82 eV and work of separation 1.45 J/m², with a bare ionisation energy of 5.71 eV for AlInN₂ and As–N nearest across (its joined cell's furthest atom, of In, moved 0.72 Å)"], "bonding": "shortest distance across 1.87 Å (As–N, the film's atom first); contacts within 1.17 times their covalent radii and 0.7 Å of both atoms' shortest: As–N 3.2 per nm² at 1.87 Å, Ru–N 3.2 per nm² at 2.40 Å, As–Al 3.2 per nm² at 2.47 Å, Ru–Al 6.5 per nm² at 2.69–3.04 Å", "structure": {"cell_A": [[5.368, 0.0, 0.0], [0.0, 5.762, 0.0], [0.0, 0.0, 57.6]], "symbols": "In In N N Al Al N N In In N N Al Al N N In In N N Al Al N N In In N N Al Al N N In In N N Al Al N N In In N N Al Al N N As Ru As As Ru As As Ru As As Ru As As Ru As As Ru As As Ru As As Ru As As Ru As As Ru As As Ru As As Ru As As Ru As As Ru As As Ru As As Ru As", "substrate_atoms": 48, "positions_from_the_learned_potential_A": [[0.07, 4.85, 7.29], [2.76, 0.91, 7.29], [2.13, 4.69, 7.25], [4.81, 1.07, 7.25], [2.67, 3.81, 8.81], [5.36, 1.95, 8.81], [4.55, 3.65, 8.8], [1.87, 2.11, 8.8], [5.36, 4.75, 10.48], [2.67, 1.01, 10.48], [2.18, 4.67, 10.48], [4.86, 1.1, 10.48], [2.7, 3.81, 12.11], [0.01, 1.96, 12.11], [4.57, 3.65, 12.11], [1.89, 2.11, 12.11], [0.0, 4.75, 13.76], [2.69, 1.01, 13.76], [2.19, 4.67, 13.76], [4.87, 1.09, 13.76], [2.7, 3.81, 15.4], [0.01, 1.96, 15.4], [4.57, 3.65, 15.4], [1.89, 2.11, 15.4], [0.0, 4.75, 17.04], [2.69, 1.01, 17.04], [2.19, 4.67, 17.04], [4.87, 1.09, 17.04], [2.7, 3.81, 18.69], [0.01, 1.96, 18.69], [4.57, 3.65, 18.69], [1.89, 2.11, 18.69], [0.0, 4.75, 20.33], [2.69, 1.01, 20.33], [2.19, 4.67, 20.33], [4.87, 1.09, 20.33], [2.71, 3.8, 21.92], [0.01, 1.96, 21.95], [4.59, 3.67, 22.02], [1.9, 2.1, 22.01], [5.36, 4.74, 23.72], [2.67, 0.99, 23.64], [2.16, 4.71, 23.5], [4.84, 1.07, 23.59], [2.73, 3.85, 25.02], [5.27, 1.98, 25.15], [4.5, 3.62, 25.38], [1.81, 2.23, 25.22], [4.3, 3.62, 50.35], [2.54, 5.06, 49.35], [0.71, 3.62, 48.63], [3.37, 5.06, 47.17], [5.16, 3.62, 46.34], [1.56, 5.06, 45.5], [4.26, 3.62, 44.07], [2.47, 5.06, 43.23], [0.68, 3.62, 42.39], [3.36, 5.06, 40.96], [5.15, 3.62, 40.11], [1.57, 5.07, 39.27], [4.26, 3.62, 37.83], [2.47, 5.06, 36.99], [0.68, 3.62, 36.15], [3.36, 5.06, 34.72], [5.15, 3.62, 33.87], [1.57, 5.07, 33.03], [4.26, 3.63, 31.61], [2.48, 5.06, 30.77], [0.67, 3.64, 29.92], [3.38, 5.07, 28.51], [5.16, 3.64, 27.65], [1.63, 5.05, 26.86], [4.3, 0.74, 50.35], [2.54, 2.18, 49.35], [0.71, 0.74, 48.63], [3.37, 2.18, 47.17], [5.16, 0.74, 46.34], [1.56, 2.18, 45.5], [4.26, 0.74, 44.07], [2.47, 2.18, 43.23], [0.68, 0.74, 42.39], [3.36, 2.18, 40.96], [5.15, 0.74, 40.11], [1.57, 2.19, 39.27], [4.26, 0.74, 37.83], [2.47, 2.18, 36.99], [0.68, 0.74, 36.15], [3.36, 2.18, 34.72], [5.15, 0.74, 33.87], [1.57, 2.19, 33.03], [4.25, 0.74, 31.61], [2.47, 2.18, 30.76], [0.68, 0.74, 29.93], [3.52, 2.15, 28.57], [5.2, 0.7, 27.66], [1.62, 2.14, 27.09]], "relaxed_positions_A": [[0.07, 4.85, 7.29], [2.76, 0.91, 7.29], [2.13, 4.69, 7.25], [4.81, 1.07, 7.25], [2.67, 3.81, 8.81], [5.36, 1.95, 8.81], [4.55, 3.65, 8.8], [1.87, 2.11, 8.8], [5.36, 4.75, 10.48], [2.67, 1.01, 10.48], [2.18, 4.67, 10.48], [4.86, 1.1, 10.48], [2.7, 3.81, 12.11], [0.01, 1.96, 12.11], [4.57, 3.65, 12.11], [1.89, 2.11, 12.11], [0.0, 4.75, 13.76], [2.69, 1.01, 13.76], [2.19, 4.67, 13.76], [4.87, 1.09, 13.76], [2.7, 3.81, 15.4], [0.01, 1.96, 15.4], [4.57, 3.65, 15.4], [1.89, 2.11, 15.4], [0.0, 4.75, 17.04], [2.69, 1.01, 17.04], [2.19, 4.67, 17.04], [4.87, 1.09, 17.04], [2.7, 3.81, 18.69], [0.01, 1.96, 18.69], [4.57, 3.65, 18.69], [1.89, 2.11, 18.69], [0.0, 4.75, 20.33], [2.69, 1.01, 20.33], [2.19, 4.67, 20.33], [4.87, 1.09, 20.33], [2.71, 3.8, 21.93], [0.01, 1.96, 21.97], [4.59, 3.67, 22.01], [1.9, 2.1, 22.01], [5.35, 4.71, 23.76], [2.66, 1.0, 23.68], [2.15, 4.71, 23.49], [4.83, 1.05, 23.56], [2.71, 3.86, 25.03], [5.19, 1.88, 25.21], [4.48, 3.59, 25.37], [1.77, 2.24, 25.24], [4.31, 3.64, 50.38], [2.56, 5.07, 49.38], [0.72, 3.64, 48.66], [3.39, 5.08, 47.2], [5.18, 3.63, 46.37], [1.58, 5.08, 45.53], [4.28, 3.64, 44.11], [2.48, 5.07, 43.27], [0.7, 3.63, 42.42], [3.38, 5.07, 40.99], [5.17, 3.63, 40.15], [1.59, 5.09, 39.3], [4.28, 3.64, 37.87], [2.48, 5.07, 37.03], [0.7, 3.63, 36.18], [3.38, 5.07, 34.75], [5.17, 3.63, 33.91], [1.59, 5.09, 33.06], [4.27, 3.64, 31.63], [2.49, 5.08, 30.8], [0.69, 3.65, 29.94], [3.37, 5.08, 28.49], [5.16, 3.65, 27.68], [1.58, 5.07, 26.86], [4.31, 0.76, 50.38], [2.56, 2.19, 49.38], [0.72, 0.75, 48.66], [3.39, 2.19, 47.2], [5.18, 0.75, 46.37], [1.58, 2.2, 45.53], [4.28, 0.76, 44.11], [2.48, 2.19, 43.27], [0.7, 0.75, 42.42], [3.38, 2.19, 40.99], [5.17, 0.75, 40.15], [1.59, 2.2, 39.3], [4.28, 0.76, 37.87], [2.48, 2.19, 37.03], [0.7, 0.75, 36.18], [3.38, 2.19, 34.75], [5.17, 0.75, 33.91], [1.59, 2.2, 33.06], [4.27, 0.75, 31.65], [2.48, 2.19, 30.78], [0.69, 0.74, 29.96], [3.5, 2.17, 28.58], [5.21, 0.76, 27.65], [1.62, 2.17, 27.1]], "largest_force_eV_per_A": 0.036}, "run_times": ["structure search with the learned potential PET-MAD and D3 (96 atoms): 148 s on 16 vCPUs (Intel Xeon).", "r²SCAN+rVV10 potentials and edges of a bulk crystal in our DFT code, 2 runs (6 to 8 atoms): 5 to 9 s each on 16 vCPUs (AMD EPYC).", "HSE06 band edges of a bulk crystal in our DFT code, 2 runs (6 to 8 atoms): 8 to 9 s each on 16 vCPUs (AMD EPYC).", "r²SCAN+rVV10 relaxation of a slab in our DFT code, 5 runs (48 to 96 atoms): 80 to 993 s each on 16 vCPUs (AMD EPYC, Intel Xeon).", "r²SCAN+rVV10 single point of a slab in our DFT code, 5 runs (48 to 96 atoms): 12 to 373 s each on 16 vCPUs (AMD EPYC, Intel Xeon)."]}